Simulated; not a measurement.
{"formula": "Mn3Zn10", "space_group": "Fmm2", "property": "Bader charges", "method": {"name": "r²SCAN, with Bader's analysis of the density", "program": "our DFT code", "known_error": "In our tests on over 100 crystals, our DFT code's and VASP's mean charges of an element differed by 0.01 e in the median, and by about 0.3 e at most, in perchlorates, where our DFT code's match a calculation with all the electrons."}, "notes": ["Sites are numbered by element in the order of the structure's list, and are given only where an element's atoms differ by 0.05 e or more.", "A Bader charge is not an oxidation state: in a salt it's usually smaller, and in an alloy it also counts how the atoms share the space.", "Our own script averages the atoms' charges, and gives any maximum of the density on a bond between two like atoms of a non-metal or metalloid to those atoms.", "Electrons between the atoms, as in an electride, count as an atom's unless the density has a maximum there.", "The remaining notes are on the crystal's structure and ground state.", "r²SCAN can give a metal moments that are too large, or that the real one lacks, and can choose the wrong order."], "structure": {"cell": {"a": 12.68, "b": 12.985, "c": 8.997}, "sites": [["Mn", "8c", 0, 0.1644, 0], ["Mn", "8d", 0.1178, 0, 0.0504], ["Mn", "8d", 0.1785, 0, 0.3473], ["Zn", "4a", 0, 0, 0.5209], ["Zn", "4a", 0, 0, 0.807], ["Zn", "8c", 0, 0.0983, 0.2674], ["Zn", "8c", 0, 0.2, 0.7198], ["Zn", "8d", 0.1828, 0, 0.639], ["Zn", "16e", 0.1213, 0.1724, 0.4785], ["Zn", "16e", 0.177, 0.1797, 0.1681], ["Zn", "16e", 0.1799, 0.1465, 0.8611]], "relaxed_in": "r²SCAN", "starting_structure": "a guess, made by putting other elements into another crystal's structure, and relaxing or resizing it with learned potentials"}, "values": {"mean_charges_e": {"Mn": 0.29, "Zn": -0.09}, "charges_of_unlike_sites_e": {"Mn1": 0.21, "Mn2": 0.35, "Mn3": 0.32, "Zn1": -0.05, "Zn2": -0.08, "Zn3": -0.2, "Zn4": -0.06, "Zn5": -0.12, "Zn6": -0.05, "Zn7": -0.05, "Zn8": -0.12}, "mean_basin_volumes_Å3": {"Mn": 13.0, "Zn": 14.6}}, "ground_state": {"method": "r²SCAN", "program": "our DFT code", "energy_above_hull_meV_per_atom": 44, "magnetic_order": "antiferromagnetic"}, "run_times": {"this_property": ["Our DFT code, r²SCAN single point with Bader charges (52 atoms, 128 k-points, spin-polarised): 5.9 min on 16 vCPUs (AMD EPYC)."]}}